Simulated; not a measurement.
{"subject": "Segregation of Ti to the Σ9 (221)[1-10] symmetric tilt boundary of W (bcc)", "series": ["Guests at the Σ9 (221)[1-10] symmetric tilt boundary of W (bcc), in which the guest changes", "Ti at the grain boundaries of W (bcc), in which the boundary changes", "Ti at the Σ9 (221)[1-10] symmetric tilt boundary of bcc metals, in which the host changes"], "method": "Plane-wave PAW r²SCAN, at a cutoff of 360 eV, with no spin–orbit coupling, zero-point energy or entropy. The periodic cell has 148 sites and one guest for every 0.90 nm² of the boundary, 7.1 Å from its images. Its size is fixed, and its second boundary, whose atoms are held, is 13.3 Å away. The learned potential PET-MAD proposed forms at the boundary from 56 starts. r²SCAN relaxed 9 of those forms, mostly the likeliest to be lowest. The perfect crystal, in a cell of 128 sites, was searched likewise. The starts had the guest both on sites and in holes, and an atom that it replaces goes to the perfect crystal. A guest beside a vacancy wasn't tried, and a large one may lie lower there. Relaxations ran to 0.015 eV/Å, looser than the program's default, on 4 k-points with a Gaussian smearing of 0.25 eV. Each energy is a single point on 23 k-points, at a smearing of 0.15 eV, with a search for lower electronic states, extrapolated to no smearing. In those the program solves a few k-points and interpolates to the rest, which isn't its default, and the search's trials take a coarser mesh. The other cells' meshes are about as dense. The other methods are such single points on r²SCAN's lowest structures, scaled to their own volume of W: PBEsol (330 eV, lengths × 0.9952) and RPBE (330 eV, lengths × 1.0091). Neighbours are an element's atoms up to 1.25 times as far as its nearest. A segregation energy is a form's energy less that of the guest's lowest form in the perfect crystal, so a negative one means that the boundary binds it. Whether the guest would dissolve or precipitate isn't tested.", "known_errors": "In our tests on 14 cases in metals, twice the area moved the lowest segregation energy by 0.04 eV on average (6% of the mean size, and at most 0.20 eV), and the change in the work of separation by 0.05 eV on average (5% of the mean size, and at most 0.39 eV). Harder searches on other potentials found a form over 0.05 eV lower, in the bulk or at the boundary, in none of 40 random cases, and on the faces in 1 of 40.", "lab_check": "This sort missed its lab check, of segregation energies in metals. Differences between guests' enthalpies in one metal were off by 0.43 eV, or 139% of their measured size. The median of three of our higher-energy boundaries stood for a polycrystal. Ours is the lowest site's energy at 0 K, while a measurement is made hot, and averages over many sites.", "clean_boundary": {"method": "r²SCAN", "crystal": "bcc", "sigma": 9, "disorientation_deg": 38.94, "energy_J_m2": 2.921, "excess_volume_A": 0.24, "work_of_separation_J_m2": 4.91, "roomiest_hole_radius_A": 2.18, "roomiest_hole_radius_in_the_bulk_A": 1.77, "repeat_in_coincidence_cells": 3, "found_by": "A search of 2,034 trials on interatomic potentials, ranked by the learned PET-MAD, varied the grains' slide, the boundary's number of atoms and its repeat, at the crystal's composition. r²SCAN relaxed the lowest candidates, and this is the lowest of those that ended soundly, or the simplest that ties with it. Another form lies within 3% of its energy."}, "in_the_perfect_crystal": [{"form": "in place of W", "r²SCAN": {"site_without_the_guest": {"neighbours": "14 W at a mean 2.92 Å", "Voronoi_volume_A3": 15.9}, "guest_to_neighbours_A": {"W": [2.75, 2.75, 2.75, 2.75, 2.75, 2.75, 2.75, 2.75, 3.16, 3.16, 3.16, 3.16, 3.16, 3.16]}, "guest_Voronoi_volume_A3": 16.0, "largest_move_of_the_host_A": 0.01, "guest_Bader_charge_e": 1.28, "guest_Hirshfeld_moment_muB": 0.0}, "PBEsol": {"guest_Hirshfeld_moment_muB": 0.0}, "RPBE": {"guest_Hirshfeld_moment_muB": 0.0}}], "at_the_boundary": [{"form": "in place of W, 2.7 Å from the plane (the roomiest site)", "such_places_per_nm2": 1.11, "r²SCAN": {"site_without_the_guest": {"neighbours": "14 W at a mean 3.02 Å", "Voronoi_volume_A3": 17.7}, "guest_to_neighbours_A": {"W": [2.74, 2.76, 2.81, 2.83, 2.94, 2.97, 3.01, 3.02, 3.11, 3.12, 3.24, 3.24, 3.37, 3.38, 3.41]}, "guest_Voronoi_volume_A3": 18.0, "largest_move_of_the_host_A": 0.09, "guest_Bader_charge_e": 1.35, "guest_Hirshfeld_moment_muB": 0.0, "segregation_energy_eV": -0.17}, "PBEsol": {"guest_Hirshfeld_moment_muB": 0.0}, "RPBE": {"guest_Hirshfeld_moment_muB": 0.0}}, {"form": "in place of W, 2.8 Å from the plane", "such_places_per_nm2": 1.11, "r²SCAN": {"site_without_the_guest": {"neighbours": "14 W at a mean 3.01 Å", "Voronoi_volume_A3": 17.6}, "guest_to_neighbours_A": {"W": [2.75, 2.76, 2.8, 2.81, 2.91, 2.96, 2.96, 2.96, 3.08, 3.11, 3.21, 3.3, 3.33, 3.34]}, "guest_Voronoi_volume_A3": 17.9, "largest_move_of_the_host_A": 0.09, "guest_Bader_charge_e": 1.34, "guest_Hirshfeld_moment_muB": 0.0, "segregation_energy_eV": -0.1}}, {"form": "in place of W, 2.8 Å from the plane", "such_places_per_nm2": 1.11, "r²SCAN": {"site_without_the_guest": {"neighbours": "14 W at a mean 3.01 Å", "Voronoi_volume_A3": 17.4}, "guest_to_neighbours_A": {"W": [2.75, 2.75, 2.82, 2.84, 2.85, 2.89, 3.01, 3.04, 3.1, 3.11, 3.25, 3.26, 3.35, 3.36, 3.4]}, "guest_Voronoi_volume_A3": 17.8, "largest_move_of_the_host_A": 0.13, "guest_Bader_charge_e": 1.34, "guest_Hirshfeld_moment_muB": 0.0, "segregation_energy_eV": -0.08}}, {"form": "in place of W, 2.8 Å from the plane", "such_places_per_nm2": 1.11, "r²SCAN": {"site_without_the_guest": {"neighbours": "14 W at a mean 2.99 Å", "Voronoi_volume_A3": 17.3}, "guest_to_neighbours_A": {"W": [2.75, 2.76, 2.81, 2.81, 2.83, 2.86, 2.94, 2.96, 3.07, 3.13, 3.22, 3.3, 3.31, 3.32]}, "guest_Voronoi_volume_A3": 17.6, "largest_move_of_the_host_A": 0.1, "guest_Bader_charge_e": 1.34, "guest_Hirshfeld_moment_muB": 0.0, "segregation_energy_eV": -0.05}}, {"form": "in place of W, 0.3 Å from the plane", "such_places_per_nm2": 1.11, "r²SCAN": {"site_without_the_guest": {"neighbours": "8 W at a mean 2.78 Å", "Voronoi_volume_A3": 17.6}, "guest_to_neighbours_A": {"W": [2.47, 2.52, 2.74, 2.83, 2.84, 2.92, 3.03, 3.06]}, "guest_Voronoi_volume_A3": 17.8, "largest_move_of_the_host_A": 0.13, "guest_Bader_charge_e": 1.14, "guest_Hirshfeld_moment_muB": 0.0, "segregation_energy_eV": 0.02}}, {"form": "in place of W, 0.2 Å from the plane", "such_places_per_nm2": 1.11, "r²SCAN": {"site_without_the_guest": {"neighbours": "8 W at a mean 2.79 Å", "Voronoi_volume_A3": 17.7}, "guest_to_neighbours_A": {"W": [2.48, 2.51, 2.75, 2.83, 2.84, 2.94, 3.04, 3.06]}, "guest_Voronoi_volume_A3": 17.9, "largest_move_of_the_host_A": 0.13, "guest_Bader_charge_e": 1.14, "guest_Hirshfeld_moment_muB": 0.0, "segregation_energy_eV": 0.04}}, {"form": "in place of W, 3.5 Å from the plane (the tightest site)", "such_places_per_nm2": 1.11, "r²SCAN": {"site_without_the_guest": {"neighbours": "14 W at a mean 2.91 Å", "Voronoi_volume_A3": 15.5}, "guest_to_neighbours_A": {"W": [2.61, 2.64, 2.69, 2.72, 2.73, 2.75, 2.76, 2.79, 3.09, 3.13, 3.15, 3.19, 3.26]}, "guest_Voronoi_volume_A3": 15.5, "largest_move_of_the_host_A": 0.04, "guest_Bader_charge_e": 1.22, "guest_Hirshfeld_moment_muB": 0.0, "segregation_energy_eV": 0.2}}], "lowest_form": {"segregation_energy_eV": {"r²SCAN": -0.17, "PBEsol": -0.09, "RPBE": -0.15}, "agreement": "The methods agree on the sign. In r²SCAN, PBEsol and RPBE the boundary binds the guest. They span 0.08 eV, or 47% of the largest."}, "cohesion": {"method": "The cell is parted at the weakest cut that was found for the clean boundary (others may be as weak) by 13 Å of vacuum, with a dipole correction, and relaxed. The change in the work of separation is the guest's energy on the faces less that in its lowest form at the boundary (Rice and Wang's measure), so a positive one strengthens it and a negative one embrittles it. This is ideal brittle parting, with no plasticity, and it matters only as far as the guest gathers there. r²SCAN relaxed 5 of the potential's forms on the faces.", "lab_check": "This sort passed its lab check, of the sign of a guest's effect on cohesion in metals. Most of those measurements are loose, and the size of the change is unchecked.", "with_the_guest_in_its_lowest_form_on_or_just_under_either_face": {"form": "added, in the outermost plane of a face", "r²SCAN": {"guest_to_neighbours_A": {"W": [2.61, 2.76, 2.78, 2.78, 3.05, 3.05, 3.09]}, "largest_move_of_the_host_A": 0.13, "guest_Bader_charge_e": 1.07, "guest_Hirshfeld_moment_muB": 0.47, "change_in_work_function_eV": -0.16, "segregation_energy_eV": -0.75}, "PBEsol": {"guest_Hirshfeld_moment_muB": 0.0}, "RPBE": {"guest_Hirshfeld_moment_muB": 0.0}, "change_in_work_of_separation_eV_per_guest": {"r²SCAN": -0.58, "PBEsol": -0.61, "RPBE": -0.5}, "at_this_coverage": {"r²SCAN": {"J_m2": -0.1, "percent_of_the_clean_work": -2.1}}, "agreement": "The methods agree on the sign. In r²SCAN, PBEsol and RPBE it lowers the work of separation of the boundary. They span 0.11 eV, or 18% of the largest."}, "with_the_guest_left_where_that_cut_finds_it": "That cut misses the guest, which stays 2.9 Å under a face."}, "structure": {"about": "The lowest form at the boundary, relaxed in r²SCAN, in Å, from the guest outwards. The boundary is normal to z.", "cell": [[11.204, -6.722, 0.0], [2.241, 6.722, 0.0], [0.0, 0.0, 26.535]], "atoms": "Ti 0.00 0.00 0.00; W 2.29 -1.50 -0.10; W -2.31 -1.50 -0.17; W 2.22 1.49 0.86; W -2.27 1.49 0.82; W -0.03 -2.23 1.92; W -0.01 2.57 -1.49; W -2.29 0.73 -1.82; W -0.03 0.74 2.93; W 2.42 0.76 -1.80; W 0.04 -3.04 -0.67; W -1.06 -1.59 -2.61; W -0.03 2.95 1.34; W -2.26 -0.73 2.40; W 2.20 -0.74 2.45; W 1.52 -1.62 -2.59; W 0.15 0.76 -3.37; W -2.36 3.69 -0.72; W 4.46 0.01 0.33; W -4.54 0.00 0.21; W 2.19 -3.76 1.44; W 2.20 2.23 3.50; W -2.27 2.24 3.46; W -3.62 -1.63 -2.63; W -0.03 -1.50 4.54; W -2.14 2.34 -3.90; W 2.24 -4.36 -1.31; W 4.31 -1.38 -2.39; W 2.40 2.50 -3.82; W 0.19 -1.48 -5.05; W -4.53 2.35 -1.33; W 4.46 -2.24 1.99; W -2.28 4.50 1.90; W 4.44 0.74 3.00; W 4.43 -3.08 -0.55; W -4.51 0.74 2.94; W -0.03 3.73 3.99; W 2.20 -3.00 4.06; W -2.27 0.00 5.05; W -4.50 2.96 1.40; W 2.21 -0.01 5.11; W -4.48 0.74 -3.45; W -0.03 1.48 5.58; W -2.10 -0.02 -5.39; W 0.10 3.65 -4.54; W 2.42 0.01 -5.41; W 4.68 0.82 -3.57; W 2.50 -3.03 -4.54; W 0.16 1.46 -6.05; W 4.44 -1.50 4.59; W 4.45 -5.23 0.94; W -4.56 5.23 -0.17; W 4.69 -1.50 -5.07; W -4.51 3.73 4.03; W -2.26 2.99 6.07; W -0.03 -0.78 7.14; W -0.05 -3.77 6.13; W 4.45 -4.49 3.53; W -2.27 5.23 4.53; W -4.36 3.63 -4.60; W -4.51 1.49 5.58; W -2.28 -2.24 6.62; W 2.20 -2.24 6.69; W -4.15 5.44 -2.87; W 4.40 -5.87 -1.62; W 4.63 -4.43 -3.94; W -2.09 2.94 -6.61; W 0.16 -3.75 -6.58; W -2.14 5.21 -5.14; W -4.33 1.47 -6.11; W 0.16 -0.75 -7.64; W -2.08 -2.24 -7.13; W 2.41 -2.22 -7.14; W -4.51 5.96 2.46; W 2.20 -5.24 5.63; W -2.26 0.73 7.70; W 2.18 0.72 7.86; W 2.39 -5.22 -6.13; W 6.69 0.01 5.12; W -2.08 0.72 -8.15; W 4.45 -3.75 6.14; W -4.51 -0.74 7.16; W -0.09 2.22 8.21; W 4.45 -0.73 7.22; W 2.40 0.73 -8.16; W -6.58 0.00 -5.57; W -4.33 -0.76 -7.69; W 4.64 -3.76 -6.65; W 0.16 2.23 -8.69; W 4.64 -0.75 -7.68; W -4.51 4.52 6.65; W -0.14 -2.97 8.73; W -4.33 4.46 -7.19; W -4.45 2.24 8.13; W 2.18 -4.51 8.22; W -0.09 -0.11 9.69; W 0.17 -3.00 -9.22; W -2.25 3.83 8.66; W -2.27 -1.58 9.34; W 2.20 -1.77 9.45; W -4.32 2.22 -8.74; W -2.08 -1.50 -9.74; W 2.40 -4.50 -8.73; W 2.41 -1.50 -9.77; W -2.08 3.72 -9.24; W 4.51 -2.92 8.73; W 0.17 -0.01 -10.27; W -4.35 0.00 9.82; W 4.64 -3.00 -9.28; W 4.46 -0.02 9.88; W 4.47 -5.97 7.88; W -2.44 2.04 10.41; W 0.31 2.05 10.90; W -2.08 1.49 -10.82; W 2.40 1.48 -10.80; W 4.64 -5.99 -8.22; W -4.33 -0.01 -10.33; W 4.64 0.00 -10.35; W 0.85 -4.36 10.67; W -4.46 5.11 9.38; W 2.22 -0.03 11.46; W 0.16 2.97 -11.29; W -2.04 -0.10 11.64; W -4.33 5.22 -9.81; W 3.42 -4.39 10.66; W 0.17 -2.24 -11.84; W 0.14 -1.62 11.96; W -5.23 2.38 10.64; W 2.40 -3.77 -11.35; W -4.31 2.96 -11.38; W -2.08 -0.77 -12.34; W 2.41 -0.75 -12.41; W 4.62 -1.77 11.83; W -2.08 4.49 -11.87; W 4.64 -5.25 -10.86; W 0.15 0.72 -12.94; W 4.64 -2.23 -11.92; W 2.34 -2.93 12.59; W -2.07 5.12 11.94; W -6.56 0.00 11.44; W 0.18 3.81 12.68; W -2.03 2.23 13.10; W 2.35 2.22 13.17; W -4.30 0.73 -13.06; W -4.24 3.77 12.55; W 4.63 0.73 -13.14; W -4.34 5.97 -12.45; W 4.65 -4.50 13.10"}, "run_times": ["relaxations with the learned potential PET-MAD, which propose the guest's sites, 3 runs (128 to 148 atoms): 67 to 147 s each on 16 vCPUs (AMD EPYC, Intel Xeon).", "r²SCAN relaxation, 22 runs (128 to 149 atoms): 110 to 633 s each on 8 vCPUs (AMD EPYC, AMD EPYC 9755, Intel Xeon, Intel Xeon 6975P-C).", "r²SCAN single point, with a search for lower electronic states, in the DFT code, 10 runs (128 to 148 atoms): 365 to 1,789 s each on 16 vCPUs (AMD EPYC, AMD EPYC 9755, Intel Xeon, Intel Xeon 6975P-C).", "PBEsol stresses of the perfect crystal, for its lattice, in the DFT code (1 atoms): 4 s on 16 vCPUs (AMD EPYC).", "PBEsol single point, with a search for lower electronic states, in the DFT code, 2 runs (128 atoms): 228 to 343 s each on 16 vCPUs (Intel Xeon).", "RPBE stresses of the perfect crystal, for its lattice, in the DFT code (1 atoms): 5 s on 16 vCPUs (AMD EPYC).", "RPBE single point, with a search for lower electronic states, in the DFT code, 2 runs (128 atoms): 114 to 209 s each on 16 vCPUs (AMD EPYC).", "PBEsol single point, with a search for lower electronic states, in the DFT code, 5 runs (148 to 149 atoms): 19 to 30 s each on one H100.", "RPBE single point, with a search for lower electronic states, in the DFT code, 5 runs (148 to 149 atoms): 20 to 37 s each on one H100.", "r²SCAN single point, with a search for lower electronic states, in the DFT code, 4 runs (148 to 149 atoms): 60 to 114 s each on one H100."]}